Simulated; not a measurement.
{"material": "Pbcn W₂C(101) on F-43m TbNiSb(110)", "family": "metals on semiconductors and insulators", "design": {"substrate": "TbNiSb", "film": "W2C", "fit": 1}, "method": "One abrupt interface between two stoichiometric slabs in vacuum, at 0 K, with the film strained to the substrate. Indices are on the axes of each space group's standard setting. Each crystal was relaxed beforehand in r²SCAN+rVV10 in VASP. The learned potential PET-MAD ranked its faces and endings, and with D3 chose the arrangement, and but for magnetic metals and some other magnets set the film's thinning and inner displacements and each slab's far face, which DFT holds as they are. r²SCAN+rVV10 in our DFT code (PAW, 480 eV, dipole correction) relaxed up to 6 Å on each side of the interface, and the same atoms of each slab alone, for up to three pairs of endings. The values are those of the pair with the highest work of separation less the cost of its two cuts, which is the potential's less what the bare slabs gain in DFT. Band edges are those of the unstrained bulk crystals in HSE06, plus any spin–orbit shift from r²SCAN in VASP, lined up by the atoms' potentials in each slab's middle, and followed to the interface along any field there.", "check_against_measurements": {"summary": "The barriers were compared with published measurements on 249 pairs, whatever face was measured and with a pair's two barriers related by its measured gap, and were 0.45 eV off for electrons and 0.53 for holes (root mean square), with the largest misses on wide gaps. Their differences between two substrates under one metal beat predicting none, though for electrons only narrowly without the gaps of over 5 eV, but those between two metals on one substrate didn't: they were 0.44 eV off against 0.38, though 70% of those measured at 0.2 eV or more had the right sign. The works were compared with those of 62 pairs, mostly from liquid drops on ceramics or glass and then raised by 28% (the median by which the solid metals' calculated surface energies exceed their liquids' measured surface tensions), and were 0.76 J/m² too high on average, most of all on nitrides, SiC and diamond, and their differences were worse than predicting none (1.04 against 0.54 J/m²). The dipole is unchecked. Where two metals' barriers were calculated to differ by 0.65 eV or more, the measured difference was typically a third of that, so a ranking of metals is the calculation's, and may not hold in real contacts. The 25 electron barriers that were calculated at 0.6 eV or less, with 1.5 eV or more for holes, were 0.5 eV too low on average. About a fifth of the library was added after this comparison: most of its magnets, ordered alloys and semimetals, every crystal of over 24 atoms, and those with Pr, Nd or a noble gas. Eleven electron barriers with those metals, seven of them Cr's, were then 0.77 eV off, or 0.43 without Cr on BN, which was 2.2 eV too low. Three more were stopped unfinished.", "properties": {"electron barrier": {"bar": "missed, with an error in a change of substrate of 0.63 eV, against a bar of 0.40 and 1.31 for predicting no change", "least_change_taken_as_resolved": "0.65 eV"}, "hole barrier": {"bar": "missed, with an error in a change of substrate of 0.80 eV, against a bar of 0.40 and 1.71 for predicting no change", "least_change_taken_as_resolved": "0.8 eV"}}, "failed": {"a barrier's change between two metals on one substrate": "an error of 0.44 eV, against a bar of 0.40 and 0.38 for predicting no change", "work of separation": "an error in a change of 1.04 J/m², against a bar of 0.45 and 0.54 for predicting no change"}}, "known_limit": "Against measurements of liquid metals on crystals with a gap, this method's works of separation did worse than predicting no change. They are those of ideal, clean faces, and can be many times the measured ones, above all on diamond, SiC and nitrides. Where our DFT code holds a lanthanide's 4f shell in the core, it uses pslibrary's PAW files with an added f projector. That projector was set by agreement with VASP, so a repeat in VASP isn't wholly independent.", "warnings": ["The 4f electrons of Tb are held in the core, as for a trivalent atom, by pslibrary's PAW files with an added f projector that was set by agreement with VASP.", "Nothing tests how far the two crystals would react in time, or whether this interface could be grown. Other faces, endings or oxygen contents can give very different values."], "caution": "Some of these results are doubtful; see the notes after them.", "substrate": {"formula": "TbNiSb", "space_group": "F-43m", "lattice_lengths_A": [6.316, 6.316, 6.316], "face": "(110)", "cells_in_the_ending": 1, "outer_planes_before_relaxing": "TbNiSb, TbNiSb at 2.2 Å", "on_the_relaxed_bare_face": "each element's outermost atom lies at a depth of 0.0 Å for Sb, 0.1 Å for Tb and 0.3 Å for Ni", "hse06_gap_eV": 0.45, "r2scan_rvv10_gap_without_spin_orbit_coupling_eV": 0.43, "spin_orbit_coupling_included": true, "bare_ionisation_energy_eV": 3.85, "bare_electron_affinity_eV": 3.4}, "film": {"formula": "W2C", "space_group": "Pbcn", "lattice_lengths_A": [4.705, 6.063, 5.194], "face": "(101)", "cells_in_the_ending": 1, "outer_planes_before_relaxing": "W₂, WC₂ at 0.4 Å, W at 0.6 Å, W₂ at 1.8 Å", "on_the_relaxed_bare_face": "each element's outermost atom lies at a depth of 0.0 Å for C and 0.3 Å for W", "note": "The lattice lengths are the unstrained crystal's, and the bare levels the strained film's.", "bare_work_function_eV": 4.47}, "fit": "2 cells of W₂C(101) on 3 of TbNiSb(110), with [010] along [001], in 84.6 Å² and 174 atoms; the film is strained by +4.2% and −4.4% in the plane and +0.1% along its normal", "values": {"electron_barrier_eV": 0.22, "hole_barrier_eV": 0.23, "work_of_separation_J_per_m2": 3.08, "shortest_distance_across_A": 1.93, "interface_dipole_eV": 0.84}, "standard_errors": {}, "definitions": {"electron_barrier_eV": "The substrate's conduction edge less the Fermi level.", "hole_barrier_eV": "The Fermi level less the substrate's valence edge.", "work_of_separation_J_per_m2": "The energy to part the interface into two relaxed slabs, with the film still strained.", "shortest_distance_across_A": "The shortest distance between an atom of the substrate and one of the film.", "interface_dipole_eV": "How far joining raises the film's levels against the substrate's, from where a common vacuum level puts them."}, "search": ["the learned potential PET-MAD, with D3's dispersion, relaxed 48 placings of 3 pairs of endings, and has a work of separation of 3.22 J/m² for this one", "TbNiSb ends, before relaxing and in one cell of its face, in TbNiSb, TbNiSb at 2.2 Å", "W₂C ends, before relaxing and in one cell of its face, in W₂, WC₂ at 0.4 Å, W at 0.6 Å, W₂ at 1.8 Å", "the potential has no spin, and was given Y in place of Tb"], "other_endings": ["in the same DFT with W₂C ending in W, W₂ at 1.2 Å, WC₂ at 1.5 Å, W at 1.7 Å (the cut goes through a plane of W₂, and leaves it partly filled, with W), which ranks 0.20 J/m² behind: electron barrier 0.19 eV, hole barrier 0.26 eV, dipole +0.69 eV and work of separation 2.97 J/m², with a bare work function of 4.28 eV for W₂C and C–Ni nearest across (its joined cell's furthest atom, of Ni, moved 1.39 Å; less sure, for a rearranged joined cell)", "in the same DFT with W₂C ending in WC₂, W₂ at 0.5 Å, W₂ at 1.7 Å, WC₂ at 2.1 Å (the cut goes through a plane of W₂C₂, and leaves it partly filled, with WC₂), which ranks 0.30 J/m² behind: electron barrier 0.25 eV, hole barrier 0.19 eV, dipole +0.95 eV and work of separation 2.91 J/m², with a bare work function of 4.60 eV for W₂C and C–Ni nearest across (its joined cell's furthest atom, of Ni, moved 2.16 Å; less sure, for a rearranged joined cell and the start of a reaction or of mixing)"], "bonding": "shortest distance across 1.93 Å (C–Ni, the film's atom first); contacts within 1.17 times their covalent radii and 0.7 Å of both atoms' shortest: C–Ni 1.2 per nm² at 1.93 Å, C–Tb 3.5 per nm² at 2.44–2.87 Å, W–Ni 7.1 per nm² at 2.45–2.99 Å, W–Sb 7.1 per nm² at 2.73–3.17 Å, W–Tb 3.5 per nm² at 2.85–3.18 Å", "structure": {"cell_A": [[0.0, 6.316, 0.0], [-13.398, 0.0, 0.0], [0.0, 0.0, 48.0]], "symbols": "Tb Ni Sb Tb Ni Sb Tb Ni Sb Tb Ni Sb Tb Ni Sb Tb Ni Sb Tb Ni Sb Tb Ni Sb Tb Ni Sb Tb Ni Sb Tb Ni Sb Tb Ni Sb Tb Ni Sb Tb Ni Sb Tb Ni Sb Tb Ni Sb Tb Ni Sb Tb Ni Sb Tb Ni Sb Tb Ni Sb Tb Ni Sb Tb Ni Sb Tb Ni Sb Tb Ni Sb Tb Ni Sb Tb Ni Sb Tb Ni Sb Tb Ni Sb Tb Ni Sb Tb Ni Sb W W C C W W W W C C W W W W C C W W W W C C W W W W C C W W W W C C W W W W C C W W W W C C W W W W C C W W W W C C W W W W C C W W W W C C W W W W C C W W W W C C W W", "substrate_atoms": 90, "positions_from_the_learned_potential_A": [[-6.7, 3.2, 7.4], [-8.94, 1.51, 7.59], [-6.7, 0.06, 7.34], [-8.93, 6.31, 9.65], [-6.7, 4.71, 9.64], [-8.93, 3.17, 9.63], [-6.7, 3.16, 11.88], [-8.93, 1.58, 11.88], [-6.7, 0.0, 11.88], [-8.93, 0.0, 14.11], [-6.7, 4.74, 14.11], [-8.93, 3.16, 14.11], [-6.7, 3.16, 16.34], [-8.93, 1.58, 16.34], [-6.7, 0.0, 16.34], [-8.93, 0.0, 18.58], [-6.7, 4.74, 18.58], [-8.93, 3.16, 18.58], [-6.7, 3.16, 20.81], [-8.93, 1.58, 20.81], [-6.7, 0.0, 20.81], [-8.92, 0.01, 23.0], [-6.69, 4.73, 23.04], [-8.92, 3.19, 23.03], [-6.61, 3.26, 25.37], [-8.93, 1.67, 25.14], [-6.67, 0.09, 25.21], [-8.95, 0.08, 27.3], [-6.78, 3.71, 28.46], [-8.99, 3.25, 27.27], [-2.24, 3.2, 7.4], [-4.47, 1.51, 7.59], [-2.23, 0.06, 7.34], [-4.47, 6.31, 9.65], [-2.23, 4.71, 9.64], [-4.47, 3.17, 9.63], [-2.23, 3.16, 11.88], [-4.47, 1.58, 11.88], [-2.23, 0.0, 11.88], [-4.47, 0.0, 14.11], [-2.23, 4.74, 14.11], [-4.47, 3.16, 14.11], [-2.23, 3.16, 16.34], [-4.47, 1.58, 16.34], [-2.23, 0.0, 16.34], [-4.47, 0.0, 18.58], [-2.23, 4.74, 18.58], [-4.47, 3.16, 18.58], [-2.23, 3.16, 20.81], [-4.47, 1.58, 20.81], [-2.23, 0.0, 20.81], [-4.46, 6.3, 23.02], [-2.24, 4.7, 23.06], [-4.46, 3.14, 23.07], [-2.23, 3.09, 25.3], [-4.45, 1.51, 25.32], [-2.26, 6.27, 25.25], [-4.42, 6.04, 27.69], [-2.2, 4.07, 27.8], [-4.44, 2.8, 27.65], [-11.17, 3.2, 7.4], [-0.0, 1.51, 7.59], [-11.16, 0.06, 7.34], [-13.4, 6.31, 9.65], [-11.17, 4.71, 9.64], [-0.0, 3.17, 9.63], [-11.16, 3.16, 11.88], [0.0, 1.58, 11.88], [-11.16, 0.0, 11.88], [0.0, 0.0, 14.11], [-11.16, 4.74, 14.11], [0.0, 3.16, 14.11], [-11.16, 3.16, 16.34], [0.0, 1.58, 16.34], [-11.16, 0.0, 16.34], [0.0, 0.0, 18.58], [-11.16, 4.74, 18.58], [0.0, 3.16, 18.58], [-11.16, 3.16, 20.81], [0.0, 1.58, 20.81], [-11.16, 0.0, 20.81], [-0.02, 6.31, 23.01], [-11.17, 4.75, 23.0], [-0.01, 3.15, 23.04], [-11.22, 3.27, 25.28], [-0.0, 1.55, 25.24], [-11.18, 0.1, 25.15], [-13.39, 6.13, 27.44], [-11.06, 3.73, 28.77], [-13.32, 2.98, 27.57], [-3.77, 2.06, 40.5], [-3.66, 5.13, 40.43], [-5.02, 0.42, 40.66], [-1.7, 5.21, 40.4], [-6.44, 5.38, 39.94], [-6.32, 1.92, 39.87], [-1.76, 0.54, 38.98], [-1.82, 3.66, 38.91], [-3.2, 2.07, 38.59], [-13.22, 3.68, 38.65], [-4.52, 3.74, 38.36], [-4.58, 0.46, 38.33], [-13.36, 2.09, 37.17], [-0.01, 5.24, 37.16], [-1.35, 0.53, 36.9], [-4.69, 5.23, 36.84], [-2.67, 5.23, 36.57], [-2.73, 2.09, 36.57], [-4.81, 0.5, 35.43], [-4.86, 3.66, 35.42], [-6.21, 2.05, 35.13], [-2.84, 3.67, 35.13], [-0.83, 3.66, 34.82], [-0.89, 0.49, 34.82], [-2.95, 2.09, 33.67], [-3.01, 5.22, 33.66], [-4.33, 0.53, 33.36], [-1.0, 5.24, 33.38], [-5.69, 5.24, 33.12], [-5.74, 2.08, 33.07], [-1.09, 0.55, 31.94], [-1.16, 3.69, 31.87], [-2.5, 2.09, 31.58], [-5.85, 3.64, 31.62], [-3.85, 3.71, 31.41], [-3.93, 0.56, 31.3], [-5.99, 1.98, 30.23], [-6.01, 5.32, 30.32], [-0.66, 0.53, 29.74], [-4.05, 5.2, 29.93], [-2.07, 5.31, 29.85], [-2.05, 2.09, 29.56], [-10.47, 2.06, 40.5], [-10.36, 5.13, 40.43], [-11.72, 0.42, 40.66], [-8.39, 5.21, 40.4], [-13.14, 5.38, 39.94], [-13.02, 1.92, 39.87], [-8.46, 0.54, 38.98], [-8.52, 3.66, 38.91], [-9.9, 2.07, 38.59], [-6.52, 3.68, 38.65], [-11.22, 3.74, 38.36], [-11.28, 0.46, 38.33], [-6.66, 2.09, 37.17], [-6.71, 5.24, 37.16], [-8.05, 0.53, 36.9], [-11.39, 5.23, 36.84], [-9.37, 5.23, 36.57], [-9.43, 2.09, 36.57], [-11.5, 0.5, 35.43], [-11.56, 3.66, 35.42], [-12.9, 2.05, 35.13], [-9.54, 3.67, 35.13], [-7.53, 3.66, 34.82], [-7.59, 0.49, 34.82], [-9.66, 2.08, 33.7], [-9.72, 5.24, 33.68], [-11.04, 0.53, 33.34], [-7.7, 5.24, 33.4], [-12.38, 5.24, 33.09], [-12.44, 2.09, 33.07], [-7.78, 0.49, 31.91], [-7.85, 3.66, 31.95], [-9.19, 2.04, 31.69], [-12.56, 3.66, 31.6], [-10.55, 3.63, 31.39], [-10.62, 0.51, 31.27], [-12.67, 2.01, 30.23], [-12.66, 5.37, 30.35], [-7.37, 0.44, 29.61], [-10.69, 5.24, 29.84], [-8.69, 5.04, 29.81], [-8.63, 2.09, 29.72]], "relaxed_positions_A": [[-6.7, 3.2, 7.4], [-8.94, 1.51, 7.59], [-6.7, 0.06, 7.34], [-8.93, 6.31, 9.65], [-6.7, 4.71, 9.64], [-8.93, 3.17, 9.63], [-6.7, 3.16, 11.88], [-8.93, 1.58, 11.88], [-6.7, 0.0, 11.88], [-8.93, 0.0, 14.11], [-6.7, 4.74, 14.11], [-8.93, 3.16, 14.11], [-6.7, 3.16, 16.34], [-8.93, 1.58, 16.34], [-6.7, 0.0, 16.34], [-8.93, 0.0, 18.58], [-6.7, 4.74, 18.58], [-8.93, 3.16, 18.58], [-6.7, 3.16, 20.81], [-8.93, 1.58, 20.81], [-6.7, 0.0, 20.81], [-8.92, 0.01, 23.0], [-6.69, 4.72, 23.04], [-8.92, 3.19, 23.04], [-6.63, 3.23, 25.37], [-8.94, 1.66, 25.15], [-6.68, 0.07, 25.21], [-8.96, 0.05, 27.3], [-6.79, 3.78, 28.46], [-9.0, 3.23, 27.3], [-2.24, 3.2, 7.4], [-4.47, 1.51, 7.59], [-2.23, 0.06, 7.34], [-4.47, 6.31, 9.65], [-2.23, 4.71, 9.64], [-4.47, 3.17, 9.63], [-2.23, 3.16, 11.88], [-4.47, 1.58, 11.88], [-2.23, 0.0, 11.88], [-4.47, 0.0, 14.11], [-2.23, 4.74, 14.11], [-4.47, 3.16, 14.11], [-2.23, 3.16, 16.34], [-4.47, 1.58, 16.34], [-2.23, 0.0, 16.34], [-4.47, 0.0, 18.58], [-2.23, 4.74, 18.58], [-4.47, 3.16, 18.58], [-2.23, 3.16, 20.81], [-4.47, 1.58, 20.81], [-2.23, 0.0, 20.81], [-4.45, 6.29, 23.04], [-2.24, 4.67, 23.08], [-4.47, 3.12, 23.06], [-2.24, 3.01, 25.29], [-4.46, 1.49, 25.32], [-2.26, 6.17, 25.33], [-4.5, 6.08, 27.66], [-2.2, 4.38, 27.6], [-4.41, 2.84, 27.67], [-11.17, 3.2, 7.4], [-0.0, 1.51, 7.59], [-11.16, 0.06, 7.34], [-13.4, 6.31, 9.65], [-11.17, 4.71, 9.64], [-0.0, 3.17, 9.63], [-11.16, 3.16, 11.88], [0.0, 1.58, 11.88], [-11.16, 0.0, 11.88], [0.0, 0.0, 14.11], [-11.16, 4.74, 14.11], [0.0, 3.16, 14.11], [-11.16, 3.16, 16.34], [0.0, 1.58, 16.34], [-11.16, 0.0, 16.34], [0.0, 0.0, 18.58], [-11.16, 4.74, 18.58], [0.0, 3.16, 18.58], [-11.16, 3.16, 20.81], [0.0, 1.58, 20.81], [-11.16, 0.0, 20.81], [-0.03, 6.29, 23.03], [-11.18, 4.74, 23.0], [-0.02, 3.14, 23.05], [-11.23, 3.28, 25.3], [-0.02, 1.53, 25.26], [-11.18, 0.11, 25.16], [-13.34, 6.16, 27.48], [-11.12, 3.7, 28.76], [-13.38, 3.02, 27.57], [-3.72, 2.09, 40.51], [-3.62, 5.17, 40.45], [-4.98, 0.46, 40.67], [-1.65, 5.25, 40.41], [-6.4, 5.42, 39.95], [-6.28, 1.96, 39.89], [-1.72, 0.58, 39.0], [-1.77, 3.7, 38.93], [-3.16, 2.11, 38.6], [-13.18, 3.72, 38.66], [-4.47, 3.78, 38.38], [-4.54, 0.5, 38.34], [-13.32, 2.13, 37.18], [0.03, 5.28, 37.17], [-1.31, 0.57, 36.91], [-4.65, 5.27, 36.85], [-2.63, 5.27, 36.58], [-2.69, 2.13, 36.59], [-4.76, 0.54, 35.44], [-4.82, 3.7, 35.43], [-6.16, 2.09, 35.14], [-2.8, 3.71, 35.14], [-0.79, 3.7, 34.83], [-0.85, 0.53, 34.84], [-2.89, 2.12, 33.67], [-2.97, 5.24, 33.67], [-4.29, 0.56, 33.38], [-0.96, 5.27, 33.38], [-5.64, 5.23, 33.16], [-5.72, 2.11, 33.1], [-1.06, 0.59, 31.94], [-1.12, 3.75, 31.87], [-2.46, 2.13, 31.59], [-5.82, 3.67, 31.63], [-3.82, 3.76, 31.39], [-3.9, 0.61, 31.33], [-5.94, 2.06, 30.21], [-5.98, 5.36, 30.34], [-0.67, 0.57, 29.75], [-4.04, 5.27, 29.91], [-2.07, 5.35, 29.85], [-2.04, 2.14, 29.58], [-10.42, 2.09, 40.51], [-10.32, 5.17, 40.45], [-11.68, 0.46, 40.67], [-8.35, 5.25, 40.41], [-13.1, 5.42, 39.95], [-12.98, 1.96, 39.89], [-8.42, 0.58, 39.0], [-8.47, 3.7, 38.93], [-9.86, 2.11, 38.6], [-6.48, 3.72, 38.66], [-11.17, 3.78, 38.38], [-11.24, 0.5, 38.34], [-6.62, 2.13, 37.18], [-6.67, 5.28, 37.17], [-8.01, 0.57, 36.91], [-11.35, 5.27, 36.85], [-9.33, 5.27, 36.58], [-9.39, 2.13, 36.59], [-11.46, 0.54, 35.44], [-11.52, 3.7, 35.43], [-12.86, 2.09, 35.14], [-9.5, 3.71, 35.14], [-7.49, 3.7, 34.83], [-7.55, 0.53, 34.84], [-9.63, 2.12, 33.69], [-9.67, 5.24, 33.67], [-11.01, 0.56, 33.35], [-7.66, 5.27, 33.4], [-12.35, 5.25, 33.13], [-12.4, 2.14, 33.09], [-7.73, 0.55, 31.93], [-7.83, 3.7, 31.95], [-9.15, 2.08, 31.7], [-12.53, 3.7, 31.62], [-10.53, 3.71, 31.39], [-10.57, 0.55, 31.28], [-12.63, 2.04, 30.23], [-12.62, 5.45, 30.37], [-7.33, 0.49, 29.61], [-10.67, 5.25, 29.82], [-8.66, 5.1, 29.84], [-8.62, 2.07, 29.74]], "largest_force_eV_per_A": 0.067}, "notes_on_the_results": {"warnings": ["The joined cell has rearranged, moving an atom of Ni in TbNiSb by 1.6 Å, and another search could end elsewhere.", "The crystals have begun to react or mix, and the values include that. These atoms have lost at least half of their shortest bonds to their own crystal, and are bonded to the other: 1 Tb of TbNiSb (from Ni to W) and 1 Ni of TbNiSb (from Tb to C)."]}, "run_times": ["structure search with the learned potential PET-MAD and D3 (174 atoms): 285 s on 16 vCPUs (Intel Xeon).", "r²SCAN+rVV10 potentials and edges of a bulk crystal in our DFT code (3 atoms): 6 s on 16 vCPUs (AMD EPYC).", "HSE06 band edges of a bulk crystal in our DFT code (3 atoms): 18 s on 16 vCPUs (AMD EPYC).", "r²SCAN+rVV10 relaxation of a slab in our DFT code, 7 runs (84 to 174 atoms): 122 to 2,240 s each on 16 vCPUs (AMD EPYC).", "r²SCAN+rVV10 single point of a slab in our DFT code, 3 runs (174 atoms): 443 to 783 s each on 60 vCPUs (AMD EPYC).", "r²SCAN+rVV10 single point of a slab in our DFT code, 4 runs (84 to 90 atoms): 125 to 157 s each on 16 vCPUs (AMD EPYC, Intel Xeon)."]}